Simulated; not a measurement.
{"series": "Adsorption of pyridine on monoclinic HfO₂(001), beyond DFT", "what_changes": "how the surface is ended", "about": "These values are gathered from the members' own records, and the series may have further members that aren't given here. A pair of members is compared in the methods that have both. The methods disagree on it if two put it in opposite orders, each by more than any stated margin, and it's otherwise too close to tell if one is within that margin. Signs are counted likewise. A percentage is null where the mean size is within the margin. Agreement between methods doesn't show that they're right.", "quantities": [{"quantity": "adsorption energy, in eV", "methods_and_checks": ["Plane-wave PAW DFT, with one adsorbate in a periodic slab's cell. A learned potential proposed the poses, r²SCAN+rVV10 relaxed the best, and the other functionals took its lowest structure, which they relaxed again on metals and left as it was elsewhere, so another form may be lower in them. Each value is for the lowest structure found in which the adsorbate stays whole, counted from the clean slab and the free adsorbate, and is negative for binding. A member that reacted in every start, or in effect in its lowest structure, is missing. Reactions weren't searched for and no barrier was calculated, so a member with no remark on a lower product may be only metastable too. Members can also differ in their cell, as each one's coverage shows, and unlike surfaces in their slab's thickness and in how fully they're ended. The methods beyond DFT are single points on r²SCAN+rVV10's structures. The RPA takes the whole slab and PBEsol's orbitals, and rSE adds renormalised single excitations. A CCSD(T)-corrected value is RPA+rSE's on the slab, or failing that r²SCAN+rVV10's, plus CCSD(T)'s difference from it on a capped cluster."], "members": [{"member": "bare monoclinic HfO₂(001)", "note": "0.9 per nm²; N bonded to the surface's Hf at 2.28 Å, with 1 Hf–O bond of the slab opened; counted from a metastable form of the clean slab; in RPA+rSE its class is unchecked against measurements", "RPA+rSE": -2.13, "RPA": -2.09, "r²SCAN+rVV10": -2.17, "rev-vdW-DF2": -1.86, "RPBE-D3": -1.71, "HSE06-D3": -2.26, "ωB97M-V": -2.18}, {"member": "fluorinated monoclinic HfO₂(001), with 7.6 bridging F per nm²", "note": "0.9 per nm²; N bonded to the surface's Hf at 2.36 Å; counted from a metastable form of the clean slab; in r²SCAN+rVV10 its class is unchecked against measurements; in RPA+rSE its class is unchecked against measurements", "RPA+rSE": -1.61, "RPA": -1.49, "r²SCAN+rVV10": -1.62, "rev-vdW-DF2": -1.41, "RPBE-D3": -1.3, "HSE06-D3": -1.6, "ωB97M-V": -1.66}, {"member": "aminated monoclinic HfO₂(001), with 3.8 bridging NH₂ and 3.8 bridging OH per nm²", "note": "0.9 per nm²; N bonded to the surface's Hf at 2.64 Å; counted from a metastable form of the clean slab; in r²SCAN+rVV10 its class is unchecked against measurements; in RPA+rSE its class is unchecked against measurements", "RPA+rSE": -0.9, "RPA": -0.75, "r²SCAN+rVV10": -0.89, "rev-vdW-DF2": -0.73, "RPBE-D3": -0.7, "HSE06-D3": -0.93, "ωB97M-V": -0.93}, {"member": "hydroxylated monoclinic HfO₂(001), with 7.6 bridging OH per nm²", "note": "0.9 per nm²; N bonded to the surface's Hf at 2.42 Å; in r²SCAN+rVV10 its class is unchecked against measurements; in RPA+rSE its class is unchecked against measurements", "RPA+rSE": -1.13, "RPA": -0.96, "r²SCAN+rVV10": -1.13, "rev-vdW-DF2": -0.94, "RPBE-D3": -0.82, "HSE06-D3": -1.13, "ωB97M-V": -1.14}], "agreement": {"margin": 0.05, "all methods": {"on_each_member's_sign": {"agree": 4, "disagree": 0}, "on_each_pair's_order": {"agree": 6, "disagree": 0}}, "RPA against RPA+rSE": {"on_each_member's_sign": {"agree": 4, "disagree": 0}, "on_each_pair's_order": {"agree": 6, "disagree": 0}, "mean_difference": 0.12, "mean_absolute_difference_as_percent_of_the_mean_size": 8.3, "mean_absolute_difference_in_changes_between_members_as_percent_of_their_mean_size": 10.1}, "r²SCAN+rVV10 against RPA+rSE": {"on_each_member's_sign": {"agree": 4, "disagree": 0}, "on_each_pair's_order": {"agree": 6, "disagree": 0}, "mean_difference": -0.01, "mean_absolute_difference_as_percent_of_the_mean_size": 1.0, "mean_absolute_difference_in_changes_between_members_as_percent_of_their_mean_size": 3.8}, "rev-vdW-DF2 against RPA+rSE": {"on_each_member's_sign": {"agree": 4, "disagree": 0}, "on_each_pair's_order": {"agree": 6, "disagree": 0}, "mean_difference": 0.207, "mean_absolute_difference_as_percent_of_the_mean_size": 14.4, "mean_absolute_difference_in_changes_between_members_as_percent_of_their_mean_size": 7.4}, "RPBE-D3 against RPA+rSE": {"on_each_member's_sign": {"agree": 4, "disagree": 0}, "on_each_pair's_order": {"agree": 6, "disagree": 0}, "mean_difference": 0.31, "mean_absolute_difference_as_percent_of_the_mean_size": 21.5, "mean_absolute_difference_in_changes_between_members_as_percent_of_their_mean_size": 15.8}, "HSE06-D3 against RPA+rSE": {"on_each_member's_sign": {"agree": 4, "disagree": 0}, "on_each_pair's_order": {"agree": 6, "disagree": 0}, "mean_difference": -0.0375, "mean_absolute_difference_as_percent_of_the_mean_size": 2.9, "mean_absolute_difference_in_changes_between_members_as_percent_of_their_mean_size": 10.8}, "ωB97M-V against RPA+rSE": {"on_each_member's_sign": {"agree": 4, "disagree": 0}, "on_each_pair's_order": {"agree": 6, "disagree": 0}, "mean_difference": -0.035, "mean_absolute_difference_as_percent_of_the_mean_size": 2.4, "mean_absolute_difference_in_changes_between_members_as_percent_of_their_mean_size": 3.4}}}]}